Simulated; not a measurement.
{"property": "local vibrational modes of a defect", "host": "silicon", "formula": "Si", "defect": "As on a site of Si paired with B on a site of Si", "symbol": "As_Si–B_Si", "charge": "0", "space_group_of_the_host": "Fd-3m", "series": ["Local modes of B on a site of Si paired with another defect, in silicon", "Local modes of As_Si–B_Si in silicon, by charge", "Local modes of As_Si–B_Si(0) across hosts"], "method": "Every value is calculated by DFT, and not measured, in the plane-wave PAW program VASP 6.6.1, and is in the meta-GGA r²SCAN unless it's under another method's name. The cell has 216 sites, on the lattice of r²SCAN in our DFT code, with one mean-value k-point, a cutoff of 500 eV and the PAW files As_GW, B_GW and Si. Each run began with a rough one in PBEsol. The form and spin that it starts from were the lowest at this charge in HSE06, in a search of many sites, shapes and spins in our DFT code, on an earlier build, in which this charge is stable for some Fermi levels. That leaves out states whose carrier spreads into the host's bands. Such a search misses a lower form in about 4% of cases. r²SCAN relaxed that start, and moved the light atom (B#1) by ±0.02 Å along three axes. The other force constants began as the perfect supercell's in r²SCAN, with guessed springs for new bonds. Those that a local mode needs were then calculated, by further moves along it, until at least 95% of it lay along calculated moves. That analysis is by our own code. To compare methods, r²SCAN, the screened hybrid HSE06 and the GGAs PBEsol and RPBE were each set to relax the defect in a cell of 64 sites with one k-point, and to move it there along the highest of those modes, up to three (only the highest of a degenerate set), allowing for a small change in their shape. All keep that one lattice. Each method's own would change its values. There is no dispersion term, spin–orbit coupling, temperature or zero-point expansion of the lattice.", "lab_check": "For modes of heavier atoms, r²SCAN passed a check against 45 measured lines in semiconductors, with none in an oxide. It found no mode for one. Its harmonic values of the rest were 2.0% off on average and 9% at worst, and its changes between defects in one host were 8% off, with the right sign in 269 of the 270 that were over 3%. HSE06 was about 2% off, and PBEsol and RPBE 3 to 4% too low. Over both H and heavier atoms, 45 isotope shifts were 4.6% off. Most of the measured lines were read in abstracts, reviews and tables, and no mode in a gap of the host's bands was among them.", "known_error": "In four defects in silicon, a 2×2×2 k-mesh changed the local modes in this cell by at most 1.3%. But it changed the two of H beside Pt by 6% and 25%, and H beside Ag didn't converge on it, so a defect with a deep level and a soft bond can be much further off. Harder PAW files at 950 eV changed 115 defects' modes by 0.5% on average and 7% at most. Moving every atom changed three defects' by at most 0.2%. A mode near a band's edge can count as local in one cell and not in another, and one can be missed if it's weakly localised, above all in a gap, or if it lies mostly on a displaced neighbour. Under 1,000 cm⁻¹ HSE06's values, which come from its forces, are now and then rough. ", "definitions": "A local mode here lies outside the perfect crystal's phonon bands (over 1% above their top, or in a gap and 2.5% clear of them), and has at least 30% of its kinetic energy on the light atoms and their neighbours. The defect's other atoms may have modes of their own, which are given apart, and only where they were calculated and lie over 2% above the bands. The point group is that of the atoms within about 3 Å of the defect, to 0.05 Å. Modes that it makes degenerate are given as one, at their mean, since the cell's shape and its k-points can split them, and can lower the point group too. Wavenumbers are harmonic unless they're called anharmonic, and are for each element's commonest isotope. Whether a mode shows in infrared absorption or Raman scattering isn't calculated. A light atom's force constants and own wavenumbers are with every other atom held, along its three principal axes, and aren't lines of a spectrum. Its quartiles are those of the wavenumbers among which its kinetic energy along that axis is shared once all atoms move. Inside the host's bands these are rough, since they rest mostly on the perfect crystal's force constants, and are no sharp lines. A small v is a vacancy.", "notes": ["HSE06 has no value for a mode that may mix strongly with others in that method, or that it found unstable.", "PBEsol has no value for a mode that may mix strongly with others in that method, or that it found unstable.", "RPBE has no value for a mode that may mix strongly with others in that method, or that it found unstable."], "structure_in_r²SCAN": {"shape": "One As lies on a 4-fold site of Si, with 1 B at 2.19 Å and 3 Si at 2.44 Å. One B lies on a 4-fold site of Si, with 3 Si at 2.09 Å and 1 As at 2.19 Å. Those two atoms are 2.19 Å apart.", "point_group": "C3v", "atoms_Å": {"B#1": "0.000 0.000 0.000", "Si#2": "-1.187 1.195 1.240", "Si#3": "-1.189 -1.242 -1.193", "Si#4": "1.243 1.192 -1.190", "As#5": "1.264 -1.260 1.262"}, "largest_force_left_eV/Å": 0.008}, "electrons_in_r²SCAN": {"net_spin_μB": 0, "least_gap_within_one_spin_at_the_k_point_eV": 1.07, "energies_of_other_net_spins_above_it_unrelaxed_with_64_sites_and_one_k_point_eV": {"2 μB": 1.22}}, "top_of_the_host's_phonon_bands_in_r²SCAN": "519 cm⁻¹, from the force constants of a perfect cell of 216 sites.", "local_modes": [{"r²SCAN_wavenumber_cm⁻¹": 620, "degeneracy": 2, "split_in_this_cell_into_cm⁻¹": [623, 617], "lies": "19% above the host's phonon bands", "shares_of_its_kinetic_energy": {"B#1": 0.8, "Si#3": 0.06, "Si#2": 0.06, "Si#4": 0.06}, "isotopes_in_r²SCAN": [{"change": "¹⁰B in place of ¹¹B at B#1", "wavenumber_cm⁻¹": 645, "shift_cm⁻¹": 24.3}], "by_method_with_64_sites_and_one_k_point_cm⁻¹": {"r²SCAN": 621, "HSE06": 636, "PBEsol": 628, "RPBE": 628}, "methods'_range_as_%_of_their_mean": 2.4}, {"r²SCAN_wavenumber_cm⁻¹": 526, "degeneracy": 1, "lies": "1% above the host's phonon bands", "shares_of_its_kinetic_energy": {"B#1": 0.46, "Si#3": 0.07, "Si#2": 0.06, "Si#4": 0.06}, "moves_for_a_longest_of_1": {"B#1": "-0.55 0.59 -0.58", "Si#2": "0.16 -0.16 0.00", "Si#3": "0.17 0.00 0.17", "Si#4": "-0.01 -0.16 0.16"}, "changes_of_bonds_with_those_moves": {"B#1–Si#2": -0.49, "B#1–Si#3": -0.49, "B#1–Si#4": -0.53, "B#1–As#5": 1.05}, "direction_of_B#1's_move": "2° from a ⟨111⟩ direction", "isotopes_in_r²SCAN": [{"change": "¹⁰B in place of ¹¹B at B#1", "wavenumber_cm⁻¹": 541, "shift_cm⁻¹": 15.1}], "note": "In a cell of 64 sites with one k-point it changed its shape, or by over 6%, so its value is less sure, and the methods aren't compared on it."}], "light_atoms_in_r²SCAN": [{"atom": "B#1", "neighbours_Å": {"Si#2": 2.092, "Si#3": 2.093, "Si#4": 2.094, "As#5": 2.186}, "principal_axes": [{"axis": "0.03 -0.69 -0.72", "force_constant_eV/Å²": 13.3, "own_wavenumber_cm⁻¹": 573, "quartiles_cm⁻¹": [620, 620, 620]}, {"axis": "0.83 0.42 -0.37", "force_constant_eV/Å²": 13.1, "own_wavenumber_cm⁻¹": 568, "quartiles_cm⁻¹": [620, 620, 620]}, {"axis": "0.56 -0.58 0.59", "force_constant_eV/Å²": 9.12, "own_wavenumber_cm⁻¹": 475, "quartiles_cm⁻¹": [460, 520, 530]}]}], "bonds_by_method_with_64_sites_and_one_k_point_Å": {"mean from B#1 to Si#2, Si#3 and Si#4": {"r²SCAN": 2.1, "HSE06": 2.099, "PBEsol": 2.09, "RPBE": 2.094}}, "host_crystal": {"primitive_cell_Å": ["0.0000 2.7221 -2.7221", "-2.7221 -2.7221 0.0000", "0.0000 2.7221 2.7221"], "supercell_matrices": {"216 sites": [[-3, -6, -3], [-3, 0, 3], [-3, 0, -3]], "64 sites": [[-2, -4, -2], [-2, 0, 2], [-2, 0, -2]]}}, "run_times": ["r²SCAN relaxation, force constants and local modes, in VASP, in the main cell (216 atoms): 4,018 s on 32 vCPUs (AMD EPYC).", "r²SCAN relaxation and displacements, in VASP, in the small cell (64 atoms): 256 s on 16 vCPUs (AMD EPYC).", "HSE06 relaxation and displacements, in VASP, in the small cell (64 atoms): 557 s on 16 vCPUs (AMD EPYC).", "PBEsol relaxation and displacements, in VASP, in the small cell (64 atoms): 150 s on 16 vCPUs (Intel Xeon).", "RPBE relaxation and displacements, in VASP, in the small cell (64 atoms): 76 s on 16 vCPUs (AMD EPYC).", "r²SCAN single point at another spin, in VASP, in the small cell (64 atoms): 44 s on 16 vCPUs (Intel Xeon)."]}